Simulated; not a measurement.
{"formula": "Ba3Ag9Ga2", "space_group": "Immm", "property": "orbital make-up of the electronic states", "method": {"name": "r²SCAN, with Löwdin's projections of the states", "program": "our DFT code", "known_error": "In our tests on 61 crystals, our DFT code and VASP agreed within 0.05 eV on a centre and 1 point on a share nine times in ten, but another choice of orbitals often changes a share by 10 to 60% of itself, and typically moves a centre by 0.1 eV, or by 0.3 for an early metal's d and 0.7 for a metal's p."}, "notes": ["Our DFT code projects the states on free atoms' orbitals, made orthogonal by Löwdin's method, and our own script averages over energy, so counts and shares are approximate.", "A shell's centre is the mean energy of the middle 80% of its filled states, over all its element's atoms, and its marks are the means around their 10% and 90% points. Its count includes its share of the bonds, so a formally empty shell has one too.", "Energies are from the Fermi level, and states are counted down to −12 eV, or −17 for Ba 5p, Ga 4s and Ga 4p. A shell may have gaps between its marks, so its centre is a mean and needn't be a level. Weight in a distant band can pull a mark far out, and the centre too.", "Densities of states are of both spins, and are converged to about 5%, except beside narrow peaks and in dips. Those at the Fermi level are averaged over about 0.1 eV, so beside a steep edge they take in its tail.", "The rest of the states lies in shells that aren't named, such as most elements' outer s, or in no orbital, as between the atoms. Most metals' empty p shells aren't projected on, so their neighbours' counts and shares take in part of that weight.", "The empty d shell of Ba is projected on for the shares, and not for the counts.", "The d shell of Ba is wide enough to take in part of the neighbours' states, so its weight at the Fermi level can be too high.", "These states are calculated without spin–orbit coupling, which would split Ba 5p."], "values": {"filled_shells": {"Ba 5p": {"electrons_per_atom": 6.0, "centre_eV": -13.84, "lower_mark_eV": -14.2, "upper_mark_eV": -13.5}, "Ag 4d": {"electrons_per_atom": 9.9, "centre_eV": -4.86, "lower_mark_eV": -5.7, "upper_mark_eV": -4.0}, "Ga 4s": {"electrons_per_atom": 1.6, "centre_eV": -6.0, "lower_mark_eV": -7.7, "upper_mark_eV": -1.4}, "Ga 4p": {"electrons_per_atom": 2.7, "centre_eV": -2.5, "lower_mark_eV": -5.8, "upper_mark_eV": -0.2}}, "states_at_the_fermi_level_per_eV_per_atom": 0.48, "mean_states_per_eV_per_atom_in_ranges_from_the_fermi_level": {"−1.5 to 0 eV": 0.37, "−0.3 to 0 eV": 0.47, "0 to 0.3 eV": 0.42, "0 to 1.5 eV": 0.49}, "shares_at_the_fermi_level_percent": {"Ba 5d": 30, "Ga 4p": 30, "Ag 4d": 6, "Ga 4s": 2, "the rest": 33}, "states_at_the_fermi_level_per_eV_per_atom_of_its_element": {"Ba 5d": 0.68, "Ag 4d": 0.044, "Ga 4s": 0.061, "Ga 4p": 1.0}}, "structure": {"cell": {"a": 4.804, "b": 10.377, "c": 13.52}, "sites": [["Ba", "2a", 0, 0, 0], ["Ba", "4i", 0, 0, 0.3085], ["Ag", "2d", 0.5, 0, 0.5], ["Ag", "8l", 0, 0.2804, 0.1182], ["Ag", "8l", 0, 0.3519, 0.3285], ["Ga", "4h", 0, 0.2231, 0.5]], "relaxed_in": "r²SCAN", "starting_structure": "a guess, made by putting other elements into a known structure and scaling its cell"}, "ground_state": {"method": "r²SCAN", "program": "our DFT code", "energy_above_hull_meV_per_atom": 78, "magnetic_order": "none"}, "notes_on_the_results": {"notes": ["Within 1.5 eV of the Fermi level the density of states, per eV and atom and averaged over about 0.1 eV, is highest (0.66) at +1.35 eV. Within 1.5 eV of the Fermi level it is lowest (0.24) at the lower end of that range."]}, "run_times": {"this_property": ["Our DFT code, r²SCAN single point with density of states, 2 runs (14 atoms, 8×8×8 k-mesh, 15×15×15 k-mesh for the density of states): 2.0 to 2.1 min each on 16 vCPUs (AMD EPYC).", "Of these, the runs added for the analysis of the shells (methods run: r²SCAN) used 34 vCPU-minutes.", "Of these, the runs added for the analysis of the Fermi level (methods run: r²SCAN) used 32 vCPU-minutes.", "A calculation may also rest on runs that weren't added for it."]}}